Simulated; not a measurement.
{"series": "Wet etching by OH⁻, with 1 further water molecule: Si–NHSiH₃, with NH₂ or OH on the centre", "what_changes": "the number of OH groups on the centre", "about": "These values are gathered from the members' own records, and the series may have further members that aren't given here. A pair of members is compared in the methods that have both. The methods disagree on it if two put it in opposite orders, each by more than any stated margin, and it's otherwise too close to tell if one is within that margin. Signs are counted likewise. A percentage is null where the mean size is within the margin. Agreement between methods doesn't show that they're right.", "quantities": [{"quantity": "the free-energy barrier at 25 °C, in kJ/mol, as the largest rise from the separate reactants, their complex or an intermediate", "methods_and_checks": ["Each cluster is a free molecule, whose name gives the bond that breaks after a dash, or as atoms 1 and 2 of its SMILES, and one step's rate isn't a film's etch rate. The functionals' values are def2-TZVPD single points by PySCF 2.15.1, in SMD water unless another continuum is named, on B3LYP-D4's structures, which a learned potential proposed, and with B3LYP-D4's vibrations. Any CCSD(T) is Psi4 1.11's DLPNO, with MP2's correction to the basis limit and ωB97M-V's solvation. The separate reactants are the cluster alone, and the etchant with its waters, each at 1 mol/L but for water, which is pure. Every method's barrier is along the path whose top is the lowest found by ωB97M-V, though it may start from a minimum beside that path, and every method's highest free energy is on that same path, which needn't be the lowest by the other methods. These calculations missed their check against measurements. ωB97M-V's barriers are 13 kJ/mol (17%) off on average for molecules in water, and order 49 of 53 clearly different pairs rightly, but its differences are about as far off as the measured ones are large. Against films' etch rates it's 27 kJ/mol (30%) off for Si, Ge and their compounds, and 44 (54%) too low for metals' oxides. It orders only 24 of 35 clear pairs of films rightly, and wrongly makes nitride faster than silica in dilute HF, and Ge slower than Si in H₂O₂.", "The continuum alone hydrates a small ion too weakly, so with few waters the separate reactants lie too high, by tens of kJ/mol where there are none, and the levels above them are too low. The barrier can still be much higher, with so little water to carry a proton or hydrate the group that leaves.", "Water's own path also runs in such a bath, so a barrier above water's doesn't mean that this etchant slows the step."], "members": [{"member": "Si(NH₂)₂(OH)–NHSiH₃", "note": "Associative.", "ωB97M-V": 49.5, "PBE0-D3(BJ)": 56.7, "r²SCAN-D4": 53.5, "LC-ωPBE-D3(BJ)": 51.1, "CCSD(T)": 54.5, "ωB97M-V in C-PCM": 50.6}, {"member": "Si(OH)₃–NHSiH₃", "note": "Associative.", "ωB97M-V": 51.4, "PBE0-D3(BJ)": 54.6, "r²SCAN-D4": 51.4, "LC-ωPBE-D3(BJ)": 52.3, "CCSD(T)": 54.6, "ωB97M-V in C-PCM": 53.1}], "agreement": {"margin": 4.0, "all methods": {"on_each_member's_sign": {"agree": 2, "disagree": 0}, "on_each_pair's_order": {"agree": 0, "disagree": 0, "too_close_to_tell": 1}}, "PBE0-D3(BJ) against ωB97M-V": {"on_each_member's_sign": {"agree": 2, "disagree": 0}, "on_each_pair's_order": {"agree": 0, "disagree": 0, "too_close_to_tell": 1}, "mean_difference": 5.2, "mean_absolute_difference_as_percent_of_the_mean_size": 10.3, "mean_absolute_difference_in_changes_between_members_as_percent_of_their_mean_size": null}, "r²SCAN-D4 against ωB97M-V": {"on_each_member's_sign": {"agree": 2, "disagree": 0}, "on_each_pair's_order": {"agree": 0, "disagree": 0, "too_close_to_tell": 1}, "mean_difference": 2.0, "mean_absolute_difference_as_percent_of_the_mean_size": 4.0, "mean_absolute_difference_in_changes_between_members_as_percent_of_their_mean_size": null}, "LC-ωPBE-D3(BJ) against ωB97M-V": {"on_each_member's_sign": {"agree": 2, "disagree": 0}, "on_each_pair's_order": {"agree": 0, "disagree": 0, "too_close_to_tell": 1}, "mean_difference": 1.25, "mean_absolute_difference_as_percent_of_the_mean_size": 2.5, "mean_absolute_difference_in_changes_between_members_as_percent_of_their_mean_size": null}, "CCSD(T) against ωB97M-V": {"on_each_member's_sign": {"agree": 2, "disagree": 0}, "on_each_pair's_order": {"agree": 0, "disagree": 0, "too_close_to_tell": 1}, "mean_difference": 4.1, "mean_absolute_difference_as_percent_of_the_mean_size": 8.1, "mean_absolute_difference_in_changes_between_members_as_percent_of_their_mean_size": null}, "ωB97M-V in C-PCM against ωB97M-V": {"on_each_member's_sign": {"agree": 2, "disagree": 0}, "on_each_pair's_order": {"agree": 0, "disagree": 0, "too_close_to_tell": 1}, "mean_difference": 1.4, "mean_absolute_difference_as_percent_of_the_mean_size": 2.8, "mean_absolute_difference_in_changes_between_members_as_percent_of_their_mean_size": null}}}, {"quantity": "the path's highest free energy above the separate reactants at 25 °C, in kJ/mol", "methods_and_checks": ["Each cluster is a free molecule, whose name gives the bond that breaks after a dash, or as atoms 1 and 2 of its SMILES, and one step's rate isn't a film's etch rate. The functionals' values are def2-TZVPD single points by PySCF 2.15.1, in SMD water unless another continuum is named, on B3LYP-D4's structures, which a learned potential proposed, and with B3LYP-D4's vibrations. Any CCSD(T) is Psi4 1.11's DLPNO, with MP2's correction to the basis limit and ωB97M-V's solvation. The separate reactants are the cluster alone, and the etchant with its waters, each at 1 mol/L but for water, which is pure. Every method's barrier is along the path whose top is the lowest found by ωB97M-V, though it may start from a minimum beside that path, and every method's highest free energy is on that same path, which needn't be the lowest by the other methods. These calculations missed their check against measurements. ωB97M-V's barriers are 13 kJ/mol (17%) off on average for molecules in water, and order 49 of 53 clearly different pairs rightly, but its differences are about as far off as the measured ones are large. Against films' etch rates it's 27 kJ/mol (30%) off for Si, Ge and their compounds, and 44 (54%) too low for metals' oxides. It orders only 24 of 35 clear pairs of films rightly, and wrongly makes nitride faster than silica in dilute HF, and Ge slower than Si in H₂O₂.", "The continuum alone hydrates a small ion too weakly, so with few waters the separate reactants lie too high, by tens of kJ/mol where there are none, and the levels above them are too low. The barrier can still be much higher, with so little water to carry a proton or hydrate the group that leaves.", "Water's own path also runs in such a bath, so a barrier above water's doesn't mean that this etchant slows the step."], "members": [{"member": "Si(NH₂)₂(OH)–NHSiH₃", "ωB97M-V": 42.5, "PBE0-D3(BJ)": 45.6, "r²SCAN-D4": 39.3, "LC-ωPBE-D3(BJ)": 48.0, "CCSD(T)": 44.8, "ωB97M-V in C-PCM": 34.3}, {"member": "Si(OH)₃–NHSiH₃", "ωB97M-V": 26.8, "PBE0-D3(BJ)": 27.5, "r²SCAN-D4": 20.8, "LC-ωPBE-D3(BJ)": 31.8, "CCSD(T)": 28.7, "ωB97M-V in C-PCM": 16.7}], "agreement": {"margin": 4.0, "all methods": {"on_each_member's_sign": {"agree": 2, "disagree": 0}, "on_each_pair's_order": {"agree": 1, "disagree": 0}}, "PBE0-D3(BJ) against ωB97M-V": {"on_each_member's_sign": {"agree": 2, "disagree": 0}, "on_each_pair's_order": {"agree": 1, "disagree": 0}, "mean_difference": 1.9, "mean_absolute_difference_as_percent_of_the_mean_size": 5.5, "mean_absolute_difference_in_changes_between_members_as_percent_of_their_mean_size": 15.3}, "r²SCAN-D4 against ωB97M-V": {"on_each_member's_sign": {"agree": 2, "disagree": 0}, "on_each_pair's_order": {"agree": 1, "disagree": 0}, "mean_difference": -4.6, "mean_absolute_difference_as_percent_of_the_mean_size": 13.3, "mean_absolute_difference_in_changes_between_members_as_percent_of_their_mean_size": 17.8}, "LC-ωPBE-D3(BJ) against ωB97M-V": {"on_each_member's_sign": {"agree": 2, "disagree": 0}, "on_each_pair's_order": {"agree": 1, "disagree": 0}, "mean_difference": 5.25, "mean_absolute_difference_as_percent_of_the_mean_size": 15.2, "mean_absolute_difference_in_changes_between_members_as_percent_of_their_mean_size": 3.2}, "CCSD(T) against ωB97M-V": {"on_each_member's_sign": {"agree": 2, "disagree": 0}, "on_each_pair's_order": {"agree": 1, "disagree": 0}, "mean_difference": 2.1, "mean_absolute_difference_as_percent_of_the_mean_size": 6.1, "mean_absolute_difference_in_changes_between_members_as_percent_of_their_mean_size": 2.5}, "ωB97M-V in C-PCM against ωB97M-V": {"on_each_member's_sign": {"agree": 2, "disagree": 0}, "on_each_pair's_order": {"agree": 1, "disagree": 0}, "mean_difference": -9.15, "mean_absolute_difference_as_percent_of_the_mean_size": 26.4, "mean_absolute_difference_in_changes_between_members_as_percent_of_their_mean_size": 12.1}}}]}